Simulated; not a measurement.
{"property": "nucleation of a metal on a surface: a small cluster", "metal": "Mn", "atoms": 2, "substrate": "bare tetragonal W₂N(001), of the β-Mo₂N type", "series": ["Mn clusters on bare tetragonal W₂N(001), of the β-Mo₂N type, by the number of atoms", "Clusters of 2 atoms on bare tetragonal W₂N(001), of the β-Mo₂N type, by the metal", "Clusters of 2 Mn atoms, by the substrate"], "slab": "The slab was cut from the bulk crystal, with 4 atomic layers. The lowest 2 are held at the bulk's places. Its cell has 96 atoms. This ordered crystal is a model of the cubic phase, whose N atoms are disordered. So a structure in which the slab's atoms have moved far can count some of that gain as binding.", "method": "Plane-wave PAW DFT, with a dipole correction, a 3×3 k-mesh and 0.15 eV of Gaussian smearing, from which the energies are extrapolated to none. PBEsol (cutoff 510 eV) chose the structures. r²SCAN+rVV10 (510 eV) and RPBE (510 eV) relaxed those again wherever they give a value, with no wider search. All are on r²SCAN+rVV10's lattice. In the DFT code each final energy had a search for lower electronic states with collinear spins, which doesn't try every magnetic order. There is no spin–orbit, zero-point or thermal term, and no vibrations were calculated. The free atom is in each method's lowest state, which needn't be the real atom's.", "search": "The learned potentials PET-MAD-S v1.6.0 and PET-OMat-S v1.0.0 (with D3) and a third one relaxed 430 random, grown and altered starts, and any that split or came within 4.3 Å of its periodic image was dropped. PBEsol at 450 eV on a 2×2 k-mesh shifted off Γ began to relax 8 of their low structures, and went on with 4, of which 1 had the full settings. A potential also chose some of the relaxations' steps, but every structure here ends on DFT's own forces (at most 0.06 eV/Å, or 0.08 in the other relaxed methods).", "definitions": "On the learned potentials most of this metal's clusters break bonds of this surface, so flat and heaped ones aren't compared. The energies are of the lowest structure that was met by relaxing clusters onto the surface, and include any reaction, so the binding against free atoms is only a lower bound. A positive binding is a gain.", "known_errors": "This method missed our own marks against measurements. In r²SCAN+rVV10, dimers' binding on metals had a median error of 47% (0.09 eV; always guessing the measured median gives 34%), too strong in 6 of 14, with the right sign in 10 of 11 changes over 0.1 eV. Lone atoms' binding, nearly all on metals, had a median error of 26% (0.53 eV; always guessing the measured median gives 15%), too strong in 21 of 26, with the right sign in 48 of 62 changes over 0.1 eV. Whether the flat cluster of six is the lower gave the observed wetting in 50 of 59 pairs, and wrongly said 'wets' in 9 and 'does not wet' in 0, while guessing that metals alone are wetted gets 50. No nitride, silica or passivated face was among these. A search of twice the effort from another seed, on 5 random pairs of this sort, ended over 0.1 eV lower for 3 of 10 structures and as much higher for 1 (by at most 0.6 eV, or 4% of that one's binding against free atoms).", "doubts": ["Some of these results are doubtful; see the notes after them."], "energies_eV": {"binding per atom, against lone adatoms": {"PBEsol": -0.04, "r²SCAN+rVV10": 0.0, "RPBE": -0.07}, "binding per atom, against free atoms": {"PBEsol": 4.46, "r²SCAN+rVV10": 3.82, "RPBE": 3.34}}, "agreement_on_the_sign": {"binding per atom, against lone adatoms": "too close to tell, as a value is within 0.04 eV of zero"}, "changes_of_form": ["The methods' values for the lowest cluster are of unlike magnetic states, whose atoms' moments sum to 3.4 μB in PBEsol, 1.3 μB in r²SCAN+rVV10 and 6.5 μB in RPBE."], "structures_in_PBEsol": {"surface_cell_ang": [[12.1, 0.0], [0.0, 12.1]], "lowest": {"shape": "a line", "distances_between_neighbours_ang": [2.54], "each_atom's_nearest_in_the_slab_ang": ["W 2.61, W 2.66, W 2.67, W 2.73", "N 1.80"], "heights_over_the_clean_slab's_highest_atom_but_H_ang": [1.25, 0.77], "slab_bonds_parted": {"N–W": 3}, "largest_move_of_a_slab_atom_but_H_ang": 1.74, "bader_charge_e": 0.22, "atoms'_Hirshfeld_moments_muB": [3.8, -0.4], "moment_of_the_cell_muB": 3.5, "work_function_eV": 4.14, "binding_within_the_cluster_lifted_off_and_frozen_eV": 1.05, "binding_of_that_frozen_cluster_to_the_slab_eV": 7.87, "distance_to_its_periodic_image_ang": 9.6, "atoms_from_its_middle_ang": ["Mn -1.25 -0.02 0.24", "Mn 1.25 0.02 -0.24"], "nearest_slab_atoms_ang": ["N 3.03 -0.04 0.01", "W 0.07 1.61 -1.41", "W 0.02 -1.75 -1.25", "W -2.90 1.46 -1.25", "W 3.27 1.52 -1.21", "W 3.25 -1.48 -1.29", "W -2.90 -1.52 -1.33", "W 1.62 -0.01 -3.06", "W -1.41 -0.05 -3.01", "N -1.48 3.11 -1.06"]}}, "lone_adatom": {"binding_against_the_free_atom_eV": {"PBEsol": 4.51, "r²SCAN+rVV10": 3.82, "RPBE": 3.41}, "in_PBEsol": {"each_atom's_nearest_in_the_slab_ang": ["N 1.80"], "heights_over_the_clean_slab's_highest_atom_but_H_ang": [0.9], "slab_bonds_parted": {"N–W": 3}, "largest_move_of_a_slab_atom_but_H_ang": 1.77, "bader_charge_e": 0.13, "atoms'_Hirshfeld_moments_muB": [1.7], "moment_of_the_cell_muB": 1.5, "work_function_eV": 4.11}}, "free_atom's_unpaired_electrons": {"PBEsol": 5.0, "r²SCAN+rVV10": 5.0, "RPBE": 5.0}, "clean_slab_in_PBEsol": {"work_function_eV": 4.0}, "notes_on_the_results": {"doubts": ["On the learned potentials, bonds of the slab parted under 75% of the clusters of four that were let down on it. Such structures are many, so a lower one may well have been missed, for the lone adatom too.", "The clean slab is magnetic in r²SCAN+rVV10, which may be an artefact, and the energies there include whatever of that magnetism the metal quenches."]}, "run_times": ["relaxations with a learned potential, and not DFT, 3 runs (97 to 98 atoms): 4 to 8 s each on one shared H100.", "search for a cluster's structures on the learned potential PET-MAD-S v1.6.0, 2 runs (97 to 98 atoms): 643 to 1,459 s each on 8 vCPUs (AMD EPYC).", "search for a cluster's structures on the learned potential PET-OMat-S v1.0.0, 2 runs (97 to 98 atoms): 150 to 719 s each on 8 vCPUs (AMD EPYC, Intel Xeon).", "PBEsol points of a first look at a cluster, in the DFT code, 3 runs (97 to 98 atoms): 138 to 175 s each on 16 vCPUs (AMD EPYC, Intel Xeon).", "PBEsol points of a first look at a cluster (first steps chosen on PET-MAD-S v1.6.0, corrected to them), in the DFT code, 5 runs (97 to 98 atoms): 188 to 679 s each on 16 vCPUs (AMD EPYC, AMD EPYC 9755, Intel Xeon).", "PBEsol points of a first look at a cluster (first steps chosen on PET-OMat-S v1.0.0, corrected to them), in the DFT code, 6 runs (97 to 98 atoms): 125 to 400 s each on 16 vCPUs (AMD EPYC 9755, Intel Xeon, Intel Xeon 6975P-C).", "PBEsol points that relax a cluster (first steps chosen on PET-MAD-S v1.6.0, corrected to them), in the DFT code, 4 runs (97 to 98 atoms): 438 to 1,011 s each on 16 vCPUs (Intel Xeon, Intel Xeon Platinum 8259CL).", "PBEsol points that relax a cluster (first steps chosen on PET-OMat-S v1.0.0, corrected to them), in the DFT code, 3 runs (97 to 98 atoms): 120 to 308 s each on 16 vCPUs (Intel Xeon).", "PBEsol points that relax a cluster, with the search for lower states (first steps chosen on PET-MAD-S v1.6.0, corrected to them), in the DFT code, 2 runs (97 to 98 atoms): 556 to 1,856 s each on 32 vCPUs (Intel Xeon).", "r²SCAN+rVV10 points that relax a cluster, with the search for lower states (first steps chosen on PET-MAD-S v1.6.0, corrected to them), in the DFT code (98 atoms): 2,925 s on 32 vCPUs (AMD EPYC).", "RPBE points that relax a cluster, with the search for lower states (first steps chosen on PET-MAD-S v1.6.0, corrected to them), in the DFT code (98 atoms): 2,249 s on 32 vCPUs (AMD EPYC).", "PBEsol single points of a cluster lifted off its slab, with the search for lower states, in the DFT code (2 atoms): 26 s on 8 vCPUs (Intel Xeon).", "r²SCAN+rVV10 relaxation of a clean slab (96 atoms): 3,989 s on 16 vCPUs (AMD EPYC).", "PBEsol relaxation of a clean slab, 2 runs (96 atoms): 215 to 788 s each on 16 vCPUs (AMD EPYC).", "test of whether clusters break a slab's bonds, on the learned potential PET-MAD-S v1.6.0 (100 atoms): 253 s on 4 vCPUs (AMD EPYC).", "test of whether clusters break a slab's bonds, on the learned potential PET-OMat-S v1.0.0 (100 atoms): 163 s on 4 vCPUs (AMD EPYC).", "drawing of a cluster's random starts, 5 runs (97 to 99 atoms): 2 to 3 s each on 4 vCPUs (AMD EPYC).", "PBEsol points that relax a cluster, with the search for lower states (first steps chosen on PET-OMat-S v1.0.0, corrected to them), in the DFT code (97 atoms): 544 s on 32 vCPUs (AMD EPYC 9755).", "r²SCAN+rVV10 points that relax a cluster, with the search for lower states (first steps chosen on PET-OMat-S v1.0.0, corrected to them), in the DFT code (97 atoms): 1,393 s on 32 vCPUs (AMD EPYC).", "RPBE relaxation of a clean slab, 2 runs (96 atoms): 201 to 962 s each on 16 vCPUs (AMD EPYC).", "RPBE points that relax a cluster, with the search for lower states (first steps chosen on PET-OMat-S v1.0.0, corrected to them), in the DFT code (97 atoms): 738 s on 32 vCPUs (AMD EPYC).", "PBEsol single point of a clean slab, with the search for lower states, in the DFT code (96 atoms): 452 s on 16 vCPUs (AMD EPYC).", "PBEsol states of a free atom in the DFT code (1 atoms): 24 s on 8 vCPUs (Intel Xeon).", "single point of the clean slab, with no result as it ran out of memory: 1,421 s on 16 vCPUs (AMD EPYC).", "r²SCAN+rVV10 single point of a clean slab, with the search for lower states, in the DFT code (96 atoms): 1,662 s on 32 vCPUs (AMD EPYC).", "r²SCAN+rVV10 states of a free atom in the DFT code (1 atoms): 39 s on 8 vCPUs (AMD EPYC).", "RPBE single point of a clean slab, with the search for lower states, in the DFT code (96 atoms): 807 s on 16 vCPUs (AMD EPYC).", "RPBE states of a free atom in the DFT code (1 atoms): 37 s on 8 vCPUs (Intel Xeon)."]}